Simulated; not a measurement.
{"formula": "Ti4IrS8", "space_group": "C2/m", "property": "plasma frequency and Fermi velocity", "method": {"name": "r²SCAN", "program": "The DFT code and BoltzTraP2 26.3.1", "known_error": "In our tests on 28 metals, its plasma frequencies missed the measured ones by 13% in the median and were mostly too high, most of all in the magnets Fe and FeSn, at 1.7 and 2.6 times the measured."}, "notes": ["BoltzTraP2 interpolated the bands from 282 irreducible k-points. The sums over the Fermi surface are at 300 K, without spin–orbit coupling. The plasma frequency is Drude's, unscreened. All electrons are taken to have one mean free path λ, which isn't calculated. Correlations that make electrons heavier are left out."], "structure": {"cell": {"a": 11.356, "b": 6.851, "c": 8.109, "beta": 133.44}, "sites": [["Ti", "4g", 0, 0.2647, 0], ["Ti", "4i", 0.2646, 0, 0.5089], ["Ir", "2c", 0, 0, 0.5], ["S", "4i", 0.0298, 0, 0.825], ["S", "4i", 0.4525, 0, 0.166], ["S", "8j", 0.2057, 0.2435, 0.6684]], "relaxed_in": "r²SCAN", "starting_structure": "a guess, made by putting other elements into another crystal's structure, and relaxing or resizing it with learned potentials"}, "values": {"plasma_frequency_eV": 2.18, "rms_fermi_velocity_1e5_m_per_s": 2.55, "resistivity_times_mean_free_path_1e-16_ohm_m2": 28.2, "lowest_plasma_frequency_eV": 1.81, "highest_plasma_frequency_eV": 2.53, "resistivity_times_mean_free_path_along_best_axis_1e-16_ohm_m2": 21.5, "resistivity_times_mean_free_path_along_worst_axis_1e-16_ohm_m2": 39.8}, "ground_state": {"method": "r²SCAN", "program": "dft", "energy_above_hull_meV_per_atom": 8, "magnetic_order": "none"}, "notes_on_the_results": {"notes": ["The plasma frequency is 2.53 eV at 5° from c, 2.13 along b and 1.81 at 5° from the normal to the bc plane, with a root mean square of 2.18. On their own k-mesh, these sums have 0.49 states per eV and atom at the Fermi level.", "The resistivity times λ is 21.5 × 10⁻¹⁶ Ω m² at 7° from c, 28.7 along b and 39.8 at 7° from the normal to the bc plane, with a harmonic mean of 28.2."]}, "run_times": {"this_property": ["r²SCAN single point with band energies, 3 runs (13 atoms, 192 k-points): from 12 s (bands at 100 k-points) to 20 s (bands at 320 k-points) on 16 vCPUs (AMD EPYC), summing to 51 s.", "BoltzTraP2, band interpolation and Boltzmann transport, 2 runs (13 atoms, 5 bands): 3 s (282 irreducible k-points) and 4 s (100 irreducible k-points) on 4 vCPUs (AMD EPYC).", "Together these used 14 vCPU-minutes."]}}